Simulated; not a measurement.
{"property": "segregation of a dopant, solute or vacancy to a planar fault", "host": "Al3Sc", "host_structure": "L1₂", "fault": "antiphase boundary on (1 1 1), with a shift of 1/2[1 -1 0]", "guest": "W on a site of Sc", "series": ["Guests on sites of Sc at the antiphase boundary on (1 1 1), with a shift of 1/2[1 -1 0] in L1₂ Al3Sc"], "definition": "A segregation energy is that of the cell with the guest at a site, less that with it at the reference, 10.6 Å from the fault's middle. A negative one means that the fault binds the guest.", "method": "r²SCAN in VASP 6.6.1, with plane waves and PAW, in a fixed periodic cell of 120 sites, in which the faults lie 24 Å apart and the guest 10.0 Å from its images. The learned potential PET-MAD, which knows no charge, relaxed 15 starts, with the guest or its neighbours pushed off each site. r²SCAN relaxed every atom, from each ideal site, with no shake to break a start's symmetry. It took the PAW files Sc_sv, Al and W_sv_GW, and our own optimiser moved the atoms. Any Bader charges are critic2's, on VASP's grid, and any moments are within the PAW spheres. The plane waves had a cutoff of 400 eV, with Gaussian smearing of 0.2 eV, and energies are taken to zero width. It was relaxed on 3×3×1 k-points, and its energy is on 7×7×2. Each final structure was run with and without spin, on the coarser mesh, and the lower state kept. PBEsol and RPBE repeated the main sites as single points on r²SCAN's structures, at 400 and 400 eV. The structures were scaled by 0.997 for PBEsol and 1.012 for RPBE, which brings the pure host to that functional's own volume. There is no spin–orbit coupling, and no vibration or temperature. Neighbours are listed out to 3.52 Å, or to 1.22 times the nearest one's distance if that is more. The clean fault's and the perfect crystal's values are from smaller cells, with their own meshes and cutoffs.", "known_errors": "These segregation energies haven't been checked against measurements. Wider or longer cells, or denser k-meshes, moved the energies of ten substitutional solutes in nonmagnetic elemental metals by 0.005 eV (5%) on average, and at most by 0.02. Larger cells weren't tried in compounds. A search with three times the starts and no symmetry changed one of 13 cases drawn at random, none of them an interstitial, by over 0.01 eV. That was Ni in TiN, by 0.06, which can leave its site in several directions. A metal's expansion is an estimate, corrected by the finer mesh's stress and a guessed stiffness, and can differ by 0.05 Å from its relaxed structure's. Any checks and tests that are quoted were made in another program, our DFT code, on like cells. On six nonmagnetic solutes in metals, the two programs' segregation energies differed on average by 0.005 eV (6%) in r²SCAN, and 0.006 (9%) in PBEsol and RPBE.", "doubts": ["Some of these results are doubtful; see the notes after them."], "segregation_energy_on_the_site_nearest_the_fault's_middle_eV": {"r2SCAN": -0.89, "PBEsol": -0.829, "RPBE": -0.786}, "agreement": "The methods agree on the sign. They span 0.104, or 12% of their mean size.", "sites": [{"height_ang": -1.25, "segregation_energy_eV": {"r2SCAN": -0.89, "PBEsol": -0.829, "RPBE": -0.786}, "r2SCAN": {"without_the_guest": {"neighbours_ang": "1 Al at 2.818, 2 Al at 2.831, 4 Al at 2.893, 2 Al at 2.900, 2 Al at 3.034, 1 Sc at 3.127"}, "neighbours_ang": "1 Al at 2.674, 2 Al at 2.705, 2 Al at 2.815, 2 Al at 2.831, 2 Al at 2.853, 2 Al at 3.051, 1 Sc at 3.166", "move_off_the_site_ang": 0.12, "bader_charge_e": -2.8, "segregation_on_the_coarser_mesh_eV": -0.882}}, {"height_ang": -3.52, "segregation_energy_eV": {"r2SCAN": -0.17, "PBEsol": -0.181, "RPBE": -0.17}, "r2SCAN": {"without_the_guest": {"neighbours_ang": "6 Al at 2.889, 3 Al at 2.907, 1 Al at 2.929, 2 Al at 2.984"}, "neighbours_ang": "1 Al at 2.772, 2 Al at 2.781, 6 Al at 2.837, 1 Al at 2.901, 2 Al at 2.982", "move_off_the_site_ang": 0.1, "bader_charge_e": -2.4, "segregation_on_the_coarser_mesh_eV": -0.147}}, {"height_ang": -5.89, "segregation_energy_eV": {"r2SCAN": 0.058}, "r2SCAN": {"without_the_guest": {"neighbours_ang": "1 Al at 2.879, 8 Al at 2.889, 3 Al at 2.902"}, "neighbours_ang": "1 Al at 2.797, 2 Al at 2.820, 2 Al at 2.838, 2 Al at 2.843, 2 Al at 2.849, 2 Al at 2.854, 1 Al at 2.859", "move_off_the_site_ang": 0.03, "bader_charge_e": -2.6, "segregation_on_the_coarser_mesh_eV": 0.056}}, {"height_ang": -8.27, "segregation_energy_eV": {"r2SCAN": -0.069}, "r2SCAN": {"without_the_guest": {"neighbours_ang": "3 Al at 2.883, 6 Al at 2.889, 3 Al at 2.899"}, "neighbours_ang": "2 Al at 2.809, 1 Al at 2.818, 2 Al at 2.838, 3 Al at 2.843, 2 Al at 2.850, 2 Al at 2.856", "move_off_the_site_ang": 0.03, "bader_charge_e": -2.6, "segregation_on_the_coarser_mesh_eV": -0.08}}, {"height_ang": -10.63, "role": "the reference", "stands_at_eV": 0.0, "r2SCAN": {"without_the_guest": {"neighbours_ang": "10 Al at 2.890, 2 Al at 2.895"}, "neighbours_ang": "3 Al at 2.826, 7 Al at 2.844, 2 Al at 2.847", "move_off_the_site_ang": 0.01, "bader_charge_e": -2.5}}], "change_in_the_fault's_energy_for_each_percent_of_those_sites_mJ_per_m2": {"about": "It's an estimate for dilute guests spread at random, with no segregation. One part sums the energies on the 6 atomic planes of Sc nearest the fault, and is uncertain by about 2.3, from the reference alone. The other is from the fault's own stress, as each per cent changes the lattice by −0.054%, taken as alike along all axes.", "r2SCAN": -10.9, "its_parts": {"from_the_sites": -11.1, "from_the_lattice": 0.1}}, "relaxation_volume_at_the_reference_from_the_cell's_pressure_r2SCAN_ang3": -11.2, "clean_fault_r2SCAN": {"energy_mJ_per_m2": 604, "expansion_along_the_normal_ang": 0.19, "volume_for_each_site_ang3": 17.21}, "perfect_crystal_r2SCAN": {"space_group": "Pm-3m (221)", "unstrained_cell_to_which_the_indices_refer": {"a_ang": 4.086, "b_ang": 4.086, "c_ang": 4.086, "alpha": 90.0, "beta": 90.0, "gamma": 90.0}, "bulk_modulus_at_fixed_shape_and_sites_GPa": 94}, "structures_r2SCAN": {"about": "The atoms are those nearest the guest, in Å from it, with z along the fault's normal.", "cell_ang": [[8.668, -5.004, 0.0], [0.0, 10.009, 0.0], [-1.323, -0.764, 23.809]], "at_a_height_of_-1.25_ang": ["W 0.000 0.000 0.000", "Al 1.410 0.814 -2.121", "Al -1.464 0.808 -2.126", "Al -0.033 -1.672 -2.126", "Al 1.378 -2.437 0.291", "Al -1.422 2.412 0.291", "Al 2.814 0.005 0.309", "Al 1.411 2.435 0.309", "Al -1.409 -2.461 0.310", "Al -2.836 0.011 0.310", "Al 1.473 -0.773 2.557", "Al 0.067 1.662 2.557", "Sc -1.354 -0.782 2.753", "Sc 2.864 -1.692 -2.148", "Sc -0.033 3.326 -2.148", "Sc -2.929 -1.691 -2.135", "Al 0.065 -3.336 2.682", "Al -2.856 1.724 2.682", "Al 2.981 1.721 2.667", "Al 1.401 -0.853 -4.508", "Al -0.038 1.640 -4.508", "Al -1.471 -0.850 -4.506", "Al 4.284 0.818 -2.137", "Al 2.850 3.301 -2.137", "Al -2.924 3.294 -2.138", "Al 1.390 -4.179 -2.138", "Al 4.311 2.489 0.265", "Al 4.316 -2.508 0.316", "Al -0.014 4.992 0.316", "Al -2.807 -3.288 2.612"], "at_the_reference": ["W 0.000 0.000 0.000", "Al 1.425 0.823 -2.297", "Al -0.001 -1.646 -2.297", "Al -1.426 0.822 -2.297", "Al 1.420 2.462 0.014", "Al 2.842 -0.002 0.014", "Al 1.414 -0.823 2.326", "Al -0.006 1.637 2.326", "Al 1.420 -2.464 0.015", "Al -1.424 2.462 0.015", "Al -1.426 -0.823 2.322", "Al -1.426 -2.464 0.015", "Al -2.847 -0.003 0.015", "Sc 2.902 -1.676 -2.336", "Sc -0.001 3.351 -2.336", "Sc -2.903 -1.676 -2.337", "Sc 2.895 1.671 2.355", "Sc -0.008 -3.356 2.355", "Sc -2.910 1.671 2.355", "Al -1.442 -0.832 -4.688", "Al 1.445 -0.831 -4.691", "Al 0.003 1.667 -4.691", "Al 4.321 0.837 -2.328", "Al 2.885 3.323 -2.328", "Al 1.436 -4.162 -2.328", "Al -2.887 3.324 -2.328", "Al -1.443 0.828 4.709", "Al -0.004 -1.664 4.709", "Al -1.445 4.160 2.361", "Al 2.880 -3.332 2.361"]}, "notes_on_the_results": {"doubts": ["The two farthest sites differ by 0.069 eV, or 8% of the largest energy near the fault, so the reference is that uncertain."]}, "run_times": ["r²SCAN relaxation of the perfect crystal, in VASP (4 atoms): 449 s on 16 vCPUs (AMD EPYC).", "a search of a boundary's structures on the learned potential PET-MAD (40 atoms): 44 s on 16 vCPUs (AMD EPYC).", "r²SCAN relaxation of a fault, with single points of it and of the perfect crystal, in VASP (40 atoms): 6,712 s on 32 vCPUs (AMD EPYC).", "a search of a guest's sites and forms on the learned potential PET-MAD (120 atoms): 50 s on 16 vCPUs (AMD EPYC).", "r²SCAN runs of the wide cell without a guest, in VASP, 2 runs (120 atoms): 6,572 to 8,049 s each on 32 vCPUs (AMD EPYC).", "r²SCAN relaxation and single point of a guest at one site, in VASP, 5 runs (120 atoms): 7,112 to 10,519 s each on 32 vCPUs (AMD EPYC).", "PBEsol search for the perfect crystal's volume, in VASP (4 atoms): 79 s on 16 vCPUs (AMD EPYC).", "PBEsol single points on r²SCAN's structures, in VASP, 3 runs (120 atoms): 3,446 to 3,726 s each on 32 vCPUs (AMD EPYC).", "RPBE search for the perfect crystal's volume, in VASP (4 atoms): 104 s on 16 vCPUs (AMD EPYC).", "RPBE single points on r²SCAN's structures, in VASP, 3 runs (120 atoms): 2,791 to 5,867 s each on 32 vCPUs (AMD EPYC, Intel Xeon)."]}